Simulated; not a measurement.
{"series": "The ideal strength of C54 crystals in shear on (0 1 1) along [0 1 -1]", "what_changes": "the crystal", "about": "These values are gathered from the members' own records, and the series may have further members that aren't given here. A pair of members is compared in the methods that have both. The methods disagree on it if two put it in opposite orders, each by more than any stated margin, and it's otherwise too close to tell if one is within that margin. Signs are counted likewise. A percentage is null where the mean size is within the margin. Agreement between methods doesn't show that they're right.", "quantities": [{"quantity": "the peak stress, in GPa", "methods_and_checks": [{"for": ["C54 TiSi2"], "about": "The ideal strength is the first peak of the true stress against the engineering strain, along a path that keeps the cell's periodicity and the symmetry that the load leaves. It is an upper bound for a crystal with no defects, and real ones usually fail far below it. Each functional followed its own path in VASP 6.6.1 (a patched build). On the cases calculated so far, the main method missed its check against published measurements, most of them taken from abstracts or at second hand: a crystal's lowest limit in shear differed from the stress at an indenter's first pop-in by 38% (1.9 GPa) at the median of 22 crystals, and was the higher in 12, and the order was right in 83% of the pairs whose measurements differ by over 30%."}, {"for": ["C54 RuAl2"], "about": "The ideal strength is the first peak of the true stress against the engineering strain, along a path that keeps the cell's periodicity and the symmetry that the load leaves. It is an upper bound for a crystal with no defects, and real ones usually fail far below it. Each functional followed its own path in VASP 6.6.1 (a patched build), but any value of HSE06's is an estimate from a single point. On the cases calculated so far, the main method missed its check against published measurements, most of them taken from abstracts or at second hand: a crystal's lowest limit in shear differed from the stress at an indenter's first pop-in by 38% (1.9 GPa) at the median of 22 crystals, and was the higher in 12, and the order was right in 83% of the pairs whose measurements differ by over 30%."}], "members": [{"member": "C54 TiSi2", "note": "In r²SCAN the path becomes unstable at about 19.4% strain and 21.0 GPa, which is 93% of its highest stress, by a soft phonon at q = (1, 0, 0). Beyond that the crystal would leave this path. It may fail there, or turn into a less symmetric form that carries more, which wasn't followed.", "r2SCAN": 22.6, "PBEsol": 22.5, "RPBE": 20.0}, {"member": "C54 RuAl2", "note": "In r²SCAN the path becomes unstable at about 17.1% strain and 19.5 GPa, which is 84% of its highest stress, by a soft phonon at Γ. Beyond that the crystal would leave this path. It may fail there, or turn into a less symmetric form that carries more, which wasn't followed.", "r2SCAN": 23.1, "PBEsol": 21.2, "RPBE": 19.0, "HSE06": 21.5}], "agreement": {"margin": 0.2, "all methods": {"on_each_member's_sign": {"agree": 2, "disagree": 0}, "on_each_pair's_order": {"agree": 0, "disagree": 1}}, "PBEsol against r2SCAN": {"on_each_member's_sign": {"agree": 2, "disagree": 0}, "on_each_pair's_order": {"agree": 0, "disagree": 1}, "mean_difference": -1.0, "mean_absolute_difference_as_percent_of_the_mean_size": 4.4, "mean_absolute_difference_in_changes_between_members_as_percent_of_their_mean_size": 360.0}, "RPBE against r2SCAN": {"on_each_member's_sign": {"agree": 2, "disagree": 0}, "on_each_pair's_order": {"agree": 0, "disagree": 1}, "mean_difference": -3.35, "mean_absolute_difference_as_percent_of_the_mean_size": 14.7, "mean_absolute_difference_in_changes_between_members_as_percent_of_their_mean_size": 300.0}}}, {"quantity": "the strain at the peak, in per cent", "methods_and_checks": [{"for": ["C54 TiSi2"], "about": "The ideal strength is the first peak of the true stress against the engineering strain, along a path that keeps the cell's periodicity and the symmetry that the load leaves. It is an upper bound for a crystal with no defects, and real ones usually fail far below it. Each functional followed its own path in VASP 6.6.1 (a patched build). On the cases calculated so far, the main method missed its check against published measurements, most of them taken from abstracts or at second hand: a crystal's lowest limit in shear differed from the stress at an indenter's first pop-in by 38% (1.9 GPa) at the median of 22 crystals, and was the higher in 12, and the order was right in 83% of the pairs whose measurements differ by over 30%."}, {"for": ["C54 RuAl2"], "about": "The ideal strength is the first peak of the true stress against the engineering strain, along a path that keeps the cell's periodicity and the symmetry that the load leaves. It is an upper bound for a crystal with no defects, and real ones usually fail far below it. Each functional followed its own path in VASP 6.6.1 (a patched build), but any value of HSE06's is an estimate from a single point. On the cases calculated so far, the main method missed its check against published measurements, most of them taken from abstracts or at second hand: a crystal's lowest limit in shear differed from the stress at an indenter's first pop-in by 38% (1.9 GPa) at the median of 22 crystals, and was the higher in 12, and the order was right in 83% of the pairs whose measurements differ by over 30%."}], "members": [{"member": "C54 TiSi2", "note": "In r²SCAN the path becomes unstable at about 19.4% strain and 21.0 GPa, which is 93% of its highest stress, by a soft phonon at q = (1, 0, 0). Beyond that the crystal would leave this path. It may fail there, or turn into a less symmetric form that carries more, which wasn't followed.", "r2SCAN": 24.5, "PBEsol": 24.5, "RPBE": 24.5}, {"member": "C54 RuAl2", "note": "In r²SCAN the path becomes unstable at about 17.1% strain and 19.5 GPa, which is 84% of its highest stress, by a soft phonon at Γ. Beyond that the crystal would leave this path. It may fail there, or turn into a less symmetric form that carries more, which wasn't followed.", "r2SCAN": 28.0, "PBEsol": 26.2, "RPBE": 26.0}], "agreement": {"margin": 2.0, "all methods": {"on_each_member's_sign": {"agree": 2, "disagree": 0}, "on_each_pair's_order": {"agree": 0, "disagree": 0, "too_close_to_tell": 1}}, "PBEsol against r2SCAN": {"on_each_member's_sign": {"agree": 2, "disagree": 0}, "on_each_pair's_order": {"agree": 0, "disagree": 0, "too_close_to_tell": 1}, "mean_difference": -0.9, "mean_absolute_difference_as_percent_of_the_mean_size": 3.4, "mean_absolute_difference_in_changes_between_members_as_percent_of_their_mean_size": 51.4}, "RPBE against r2SCAN": {"on_each_member's_sign": {"agree": 2, "disagree": 0}, "on_each_pair's_order": {"agree": 0, "disagree": 0, "too_close_to_tell": 1}, "mean_difference": -1.0, "mean_absolute_difference_as_percent_of_the_mean_size": 3.8, "mean_absolute_difference_in_changes_between_members_as_percent_of_their_mean_size": 57.1}}}]}